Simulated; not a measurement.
{"material": "amorphous Ge₃₅Sb₂₀Te₄₅", "family": "chalcogenide glasses", "design": {"Ge": 35, "As": 0, "Sb": 20, "Si": 0, "Ga": 0, "chalcogens": {"Te": 100}}, "nominal_atomic_percent": {"Ge": 35, "Sb": 20, "Te": 45.0}, "method": "One small cell of this glass, which a learned potential quenched from the melt. r²SCAN-D3 in the DFT code relaxed the atoms without spin, in a cell whose volume the potential had set, and HSE06 was run on the result. A gap lies between a cell's highest filled and lowest empty levels at Γ. The gap without tail states leaves about four orbitals per hundred atoms out of each band. The formation energy is from the elements' crystals, with no correction. The quench is many orders of magnitude faster than any real melt's, and the glass has no hydrogen or pores, so a deposited film may be denser or lighter. This composition may crystallise or unmix when it is really melted. In tests r²SCAN-D3 lowered the potential's resting cells by 20 to 75 meV/atom, so the potential's structures are approximate.", "check_against_measurements": "None of these values has been checked against measurements.", "atoms_in_the_cell": {"Ge": 28, "Sb": 16, "Te": 36}, "shows_crystalline_order": false, "formation_energy_ev_per_atom": 0.051, "r2scan_gap_ev": 0.297, "r2scan_gap_without_tail_states_ev": 1.001, "hse06_gap_ev": 0.453, "hse06_gap_without_tail_states_ev": 1.25, "relaxation": {"converged": true, "steps": 10, "energy_change_ev": -1.92, "largest_force_left_ev_per_angstrom": 0.049}, "structure_from_the_learned_potential": {"cubic_cell_side_angstrom": 13.62, "positions_angstrom": {"Ge": [[7.801, 3.905, 0.829], [10.597, 12.123, 7.074], [9.06, 13.461, 2.5], [13.356, 3.095, 1.745], [10.447, 13.077, 4.65], [8.688, 2.347, 2.567], [12.566, 12.612, 0.955], [2.884, 6.058, 1.121], [9.989, 6.998, 12.785], [7.505, 9.827, 4.058], [3.558, 3.337, 10.025], [6.848, 7.37, 6.718], [10.323, 12.979, 9.455], [5.967, 0.294, 5.146], [7.689, 1.992, 11.263], [8.191, 13.104, 10.724], [7.147, 5.834, 10.333], [4.611, 8.951, 12.613], [10.346, 9.657, 6.83], [12.647, 1.757, 7.052], [10.688, 1.804, 5.487], [2.397, 11.684, 11.95], [1.255, 11.855, 0.512], [9.897, 8.513, 9.249], [0.08, 7.829, 12.858], [2.008, 1.948, 1.026], [2.327, 4.138, 4.336], [9.73, 7.661, 2.692]], "Sb": [[8.585, 2.556, 6.96], [6.537, 5.947, 2.199], [3.277, 10.966, 4.977], [2.861, 5.849, 10.763], [10.927, 10.81, 13.401], [6.404, 11.192, 9.97], [1.124, 9.419, 1.62], [0.497, 10.205, 4.403], [12.464, 6.222, 6.124], [3.278, 0.184, 5.727], [1.232, 12.806, 9.74], [12.936, 12.794, 3.657], [0.385, 1.734, 10.739], [3.88, 13.026, 8.466], [1.552, 2.74, 8.186], [2.992, 6.842, 6.82]], "Te": [[12.044, 1.395, 0.108], [9.265, 4.374, 12.313], [8.74, 12.535, 13.339], [7.969, 9.034, 11.038], [10.855, 3.528, 3.523], [6.149, 3.284, 9.422], [10.361, 9.927, 3.927], [5.089, 7.266, 8.941], [12.036, 11.512, 10.862], [5.021, 11.868, 12.406], [2.986, 1.685, 12.064], [2.819, 13.266, 2.041], [8.462, 6.115, 4.404], [3.167, 10.387, 7.724], [2.155, 9.124, 11.269], [9.078, 6.133, 8.289], [6.847, 2.753, 4.492], [11.664, 6.596, 1.31], [6.163, 2.125, 13.431], [3.978, 4.168, 6.377], [0.618, 2.16, 4.366], [3.892, 9.186, 1.62], [11.838, 7.305, 10.79], [0.92, 5.197, 12.97], [7.688, 8.304, 1.094], [3.804, 3.615, 2.181], [12.992, 8.78, 7.199], [4.777, 7.824, 4.83], [4.88, 5.97, 12.782], [7.421, 10.041, 6.852], [0.984, 6.422, 4.193], [0.361, 5.261, 8.426], [10.993, 1.925, 9.345], [13.252, 12.737, 7.032], [6.696, 12.338, 3.103], [7.597, 13.54, 7.223]]}}, "structure_relaxed_by_dft": {"cubic_cell_side_angstrom": 13.62, "positions_angstrom": {"Ge": [[7.843, 3.76, 0.845], [10.56, 11.94, 7.048], [9.269, 13.316, 2.528], [13.168, 3.172, 1.991], [10.557, 13.081, 4.716], [8.788, 2.273, 2.629], [12.707, 12.655, 1.083], [2.673, 6.241, 0.989], [10.143, 6.684, 13.098], [7.482, 9.725, 4.0], [3.648, 3.093, 9.815], [6.631, 7.262, 6.696], [10.183, 12.831, 9.422], [6.035, 0.361, 5.151], [7.812, 1.905, 11.454], [8.081, 13.067, 10.757], [7.205, 5.764, 10.303], [4.694, 8.819, 12.406], [10.309, 9.399, 6.805], [12.569, 1.565, 7.263], [10.823, 1.768, 5.53], [2.47, 11.754, 11.892], [1.454, 11.948, 0.549], [9.667, 8.522, 9.221], [13.619, 8.21, 12.8], [1.981, 1.991, 1.236], [2.029, 4.175, 4.458], [9.843, 7.712, 2.762]], "Sb": [[8.708, 2.519, 6.977], [6.614, 6.021, 1.884], [3.301, 10.909, 5.044], [2.847, 5.691, 10.567], [11.118, 10.915, 13.349], [6.307, 11.289, 9.828], [1.548, 9.435, 1.491], [0.616, 9.884, 4.243], [12.488, 6.457, 6.307], [3.38, 0.495, 5.816], [1.318, 12.919, 9.729], [13.128, 12.654, 3.8], [0.386, 1.86, 10.755], [3.936, 13.173, 8.435], [1.298, 2.646, 8.014], [3.008, 7.054, 6.99]], "Te": [[12.042, 1.411, 0.293], [9.347, 4.234, 12.338], [8.723, 12.408, 13.268], [7.753, 9.072, 10.993], [10.84, 3.602, 3.676], [6.418, 3.193, 9.564], [10.254, 10.08, 3.781], [5.042, 7.272, 9.042], [12.052, 11.497, 10.723], [5.082, 11.915, 12.334], [2.92, 1.802, 12.08], [3.254, 13.3, 1.862], [8.222, 6.229, 4.31], [2.988, 10.453, 7.781], [2.171, 9.117, 11.241], [8.9, 6.132, 8.142], [6.882, 2.816, 4.442], [11.875, 6.66, 1.522], [6.189, 1.929, 13.573], [3.88, 4.313, 6.349], [0.613, 1.811, 4.157], [4.328, 9.265, 1.488], [11.47, 7.31, 10.89], [0.706, 5.504, 12.758], [8.137, 8.225, 0.783], [3.585, 3.934, 2.259], [13.093, 8.911, 7.461], [4.398, 8.065, 4.81], [4.687, 5.91, 12.76], [7.313, 9.896, 6.708], [0.909, 6.646, 4.25], [13.576, 5.102, 8.523], [10.783, 1.794, 9.295], [13.188, 12.595, 7.14], [6.797, 12.375, 3.157], [7.678, 13.491, 7.162]]}}, "run_times": ["a learned potential's quench at 0.5 K/ps in LAMMPS, 4 melts to a run, 4 runs (400 atoms): 4,884 to 4,921 s each on 4 vCPUs (AMD EPYC).", "a learned potential's quench of 6 small cells in LAMMPS (80 atoms): 160 s on 4 vCPUs (Intel Xeon).", "r²SCAN-D3 relaxation, 6 runs (80 atoms): 143 to 391 s each on 16 vCPUs (AMD EPYC, Intel Xeon).", "r²SCAN-D3 single point, 6 runs (80 atoms): 10 to 21 s each on 16 vCPUs (AMD EPYC, Intel Xeon).", "HSE06 single point, 6 runs (80 atoms): 31 to 45 s each on 16 vCPUs (AMD EPYC, Intel Xeon)."]}